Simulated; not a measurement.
{"formula": "TiPt7Si2", "space_group": "I4/mmm", "property": "plasma frequency and Fermi velocity", "method": {"name": "r²SCAN", "program": "The DFT code and BoltzTraP2 26.3.1", "known_error": "In our tests on 28 metals, its plasma frequencies missed the measured ones by 13% in the median and were mostly too high, most of all in the magnets Fe and FeSn, at 1.7 and 2.6 times the measured."}, "notes": ["BoltzTraP2 interpolated the bands from 335 irreducible k-points. The sums over the Fermi surface are at 300 K, without spin–orbit coupling. The plasma frequency is Drude's, unscreened. All electrons are taken to have one mean free path λ, which isn't calculated. Correlations that make electrons heavier are left out."], "values": {"plasma_frequency_eV": 4.18, "rms_fermi_velocity_1e5_m_per_s": 6.48, "resistivity_times_mean_free_path_1e-16_ohm_m2": 19.6, "lowest_plasma_frequency_eV": 3.47, "highest_plasma_frequency_eV": 4.5, "resistivity_times_mean_free_path_along_best_axis_1e-16_ohm_m2": 17.3, "resistivity_times_mean_free_path_along_worst_axis_1e-16_ohm_m2": 26.9}, "structure": {"cell": {"a": 3.956, "c": 19.527}, "sites": [["Ti", "2a", 0, 0, 0], ["Pt", "2b", 0, 0, 0.5], ["Pt", "4d", 0, 0.5, 0.25], ["Pt", "8g", 0, 0.5, 0.1006], ["Si", "4e", 0, 0, 0.3253]], "relaxed_in": "r²SCAN", "starting_structure": "a guess, made by putting other elements into another crystal's structure, and relaxing or resizing it with learned potentials"}, "ground_state": {"method": "r²SCAN", "program": "dft", "energy_above_hull_meV_per_atom": 9, "magnetic_order": "none"}, "notes_on_the_results": {"notes": ["The plasma frequency is 4.50 eV in the ab plane and 3.47 along c, with a root mean square of 4.18. On their own k-mesh, these sums have 0.24 states per eV and atom at the Fermi level.", "The resistivity times λ is 17.3 × 10⁻¹⁶ Ω m² in the ab plane and 26.9 along c, with a harmonic mean of 19.6."]}, "run_times": {"this_property": ["r²SCAN single point with band energies (10 atoms, 288 k-points, bands at 65 k-points): 18 s on 4 vCPUs (AMD EPYC).", "r²SCAN single point with band energies, 4 runs (10 atoms, 288 k-points): from 12 s (bands at 157 k-points) to 18 s (bands at 320 k-points) on 16 vCPUs (AMD EPYC), summing to 61 s.", "BoltzTraP2, band interpolation and Boltzmann transport, 3 runs (10 atoms, 7 bands): from 6 s (65 irreducible k-points) to 7 s (335 irreducible k-points) on 4 vCPUs (Intel Xeon), summing to 20 s.", "Together these used 19 vCPU-minutes."]}}